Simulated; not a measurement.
{"formula": "Ti6MnIn2", "space_group": "P-62m", "property": "altermagnetism and spin splitting", "method": {"name": "r²SCAN", "program": "dft", "known_error": "Its classing of a given order agreed with a second analysis for all 137 antiferromagnets in our tests, so it is as sure as the calculated order and structure."}, "notes": ["The remaining notes are on the crystal's structure and ground state.", "A non-collinear magnetic order, of which none was calculated, may be lower.", "r²SCAN can give a metal moments that are too large, or that the real one lacks, and can choose the wrong order."], "caution": "The crystal's structure or ground state is in some doubt; see the notes after the results.", "values": {"is_altermagnet": false, "largest_spin_moment_within_a_sphere_μB": 2.33}, "structure": {"cell": {"a": 7.715, "c": 3.139}, "sites": [["Ti", "3f", 0.3573, 0, 0], ["Ti", "3g", 0.7477, 0, 0.5], ["Mn", "1a", 0, 0, 0], ["In", "2d", "1/3", "2/3", 0.5]], "relaxed_in": "r²SCAN", "starting_structure": "a guess, made by putting other elements into a known structure and scaling its cell"}, "ground_state": {"method": "r²SCAN", "program": "dft", "energy_above_hull_meV_per_atom": 55, "magnetic_order": "antiferromagnetic"}, "notes_on_the_results": {"notes": ["In the calculated order, spins are opposed in all of the Mn–Mn pairs at 3.14 Å. The real crystal's pattern can be another.", "It isn't an altermagnet, since a translation takes one spin's atoms to the other's, which makes the two spins' bands the same at every k-point. None of the orders that were searched is one.", "The remaining notes are on the crystal's structure and ground state.", "In its magnetic order, a distortion strains the crystal by up to 0.3% and shifts atoms by up to 0.02 Å, which is averaged out in the structure that is given."]}}